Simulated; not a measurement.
{"series": "Local modes of F_S–N_S in bulk 2H-MoS₂, by charge", "what_changes": "the charge", "about": "These values are gathered from the members' own records, and the series may have further members that aren't given here. A pair of members is compared in the methods that have both. The methods disagree on it if two put it in opposite orders, each by more than any stated margin, and it's otherwise too close to tell if one is within that margin. Signs are counted likewise. A percentage is null where the mean size is within the margin. Agreement between methods doesn't show that they're right.", "quantities": [{"quantity": "the harmonic wavenumber of the highest local vibrational mode of the defect's light atoms and their neighbours, in cm⁻¹", "methods_and_checks": ["Plane-wave PAW DFT in VASP, by finite displacements, in cells of 64 to 224 sites. Each method relaxes the defect itself, on one fixed lattice. A mode counts as local only outside the host's phonon bands, so a defect with none may still vibrate faster than one whose mode lies in a gap between them. Another method's value is for the mode that is highest in r²SCAN, though it may not be that method's own highest. It's r²SCAN's value times their ratio, which may be from a smaller cell or fewer k-points. A small v is a vacancy. For modes of heavier atoms, r²SCAN passed a check against 45 measured lines in semiconductors, with none in an oxide. It found no mode for one. Its harmonic values of the rest were 2.0% off on average and 9% at worst, and its changes between defects in one host were 8% off, with the right sign in 269 of the 270 that were over 3%. HSE06 was about 2% off, and PBEsol and RPBE 3 to 4% too low."], "members": [{"member": "-1", "note": "In r²SCAN it lies 25% above the host's phonon bands. The light atom with the largest share is N (92%), which is nearest to Mo at 1.96 Å and Mo at 1.98 Å.", "r²SCAN": 595.0, "HSE06": 596.0, "PBEsol": 592.0, "RPBE": 583.0}, {"member": "0", "note": "In r²SCAN it lies 29% above the host's phonon bands. The light atom with the largest share is N (80%), which is nearest to Mo at 1.97 Å and Mo at 1.97 Å.", "r²SCAN": 614.0, "HSE06": 622.0, "PBEsol": 606.0, "RPBE": 585.0}], "agreement": {"margin": 10.0, "all methods": {"on_each_member's_sign": {"agree": 2, "disagree": 0}, "on_each_pair's_order": {"agree": 0, "disagree": 0, "too_close_to_tell": 1}}, "HSE06 against r²SCAN": {"on_each_member's_sign": {"agree": 2, "disagree": 0}, "on_each_pair's_order": {"agree": 1, "disagree": 0}, "mean_difference": 4.5, "mean_absolute_difference_as_percent_of_the_mean_size": 0.7, "mean_absolute_difference_in_changes_between_members_as_percent_of_their_mean_size": 36.8}, "PBEsol against r²SCAN": {"on_each_member's_sign": {"agree": 2, "disagree": 0}, "on_each_pair's_order": {"agree": 1, "disagree": 0}, "mean_difference": -5.5, "mean_absolute_difference_as_percent_of_the_mean_size": 0.9, "mean_absolute_difference_in_changes_between_members_as_percent_of_their_mean_size": 26.3}, "RPBE against r²SCAN": {"on_each_member's_sign": {"agree": 2, "disagree": 0}, "on_each_pair's_order": {"agree": 0, "disagree": 0, "too_close_to_tell": 1}, "mean_difference": -20.5, "mean_absolute_difference_as_percent_of_the_mean_size": 3.4, "mean_absolute_difference_in_changes_between_members_as_percent_of_their_mean_size": 89.5}}}]}